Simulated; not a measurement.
{"formula": "Sr3Pt7Al2", "space_group": "R-3m", "property": "plasma frequency and Fermi velocity", "method": {"name": "r²SCAN", "program": "The DFT code and BoltzTraP2 26.3.1", "known_error": "In our tests on 28 metals, its plasma frequencies missed the measured ones by 13% in the median and were mostly too high, most of all in the magnets Fe and FeSn, at 1.7 and 2.6 times the measured."}, "notes": ["BoltzTraP2 interpolated the bands from 1794 irreducible k-points. The sums over the Fermi surface are at 300 K, without spin–orbit coupling. The plasma frequency is Drude's, unscreened. All electrons are taken to have one mean free path λ, which isn't calculated. Correlations that make electrons heavier are left out."], "structure": {"cell": {"a": 5.636, "c": 25.147}, "sites": [["Sr", "3a", 0, 0, 0], ["Sr", "6c", 0, 0, 0.1409], ["Pt", "3b", 0, 0, 0.5], ["Pt", "18h", 0.1657, 0.8343, 0.4093], ["Al", "6c", 0, 0, 0.3327]], "relaxed_in": "r²SCAN", "starting_structure": "a guess, made by putting other elements into another crystal's structure, and relaxing or resizing it with learned potentials"}, "values": {"plasma_frequency_eV": 3.3, "rms_fermi_velocity_1e5_m_per_s": 4.55, "resistivity_times_mean_free_path_1e-16_ohm_m2": 21.8, "lowest_plasma_frequency_eV": 2.9, "highest_plasma_frequency_eV": 3.98, "resistivity_times_mean_free_path_along_best_axis_1e-16_ohm_m2": 15.9, "resistivity_times_mean_free_path_along_worst_axis_1e-16_ohm_m2": 26.8}, "ground_state": {"method": "r²SCAN", "program": "dft", "energy_above_hull_meV_per_atom": 0, "magnetic_order": "none"}, "notes_on_the_results": {"notes": ["The plasma frequency is 2.90 eV in the ab plane and 3.98 along c, with a root mean square of 3.30. On their own k-mesh, these sums have 0.39 states per eV and atom at the Fermi level.", "The resistivity times λ is 26.8 × 10⁻¹⁶ Ω m² in the ab plane and 15.9 along c, with a harmonic mean of 21.8."]}, "run_times": {"this_property": ["r²SCAN single point with band energies (12 atoms, 196 k-points, bands at 40 k-points): 24 s on 4 vCPUs (AMD EPYC).", "r²SCAN single point with band energies, 7 runs (12 atoms, 196 k-points): from 13 s (bands at 132 k-points) to 34 s (bands at 897 k-points) on 16 vCPUs (AMD EPYC), summing to 3.0 min.", "BoltzTraP2, band interpolation and Boltzmann transport, 4 runs (12 atoms, 8 bands): from 6 s (40 irreducible k-points) to 35 s (1,794 irreducible k-points) on 4 vCPUs (AMD EPYC), summing to 65 s.", "Together these used 54 vCPU-minutes."]}}